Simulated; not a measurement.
{"property": "ideal shear strength", "host": "RhAl", "host_structure": "B2", "load": "shear on (1 1 2) along [-1 -1 1]", "series": ["Ideal strengths of B2 RhAl", "The ideal strength of B2 crystals in shear on (1 1 2) along [-1 -1 1]"], "definition": "The crystal's (1 1 2) planes, whose normal is z, are sheared evenly towards [-1 -1 1], which is x, with its atoms and the other five stresses relaxed. The ideal strength is the first peak of the true stress against the engineering strain, along a path that keeps the cell's periodicity and the symmetry that the load leaves. It is an upper bound for a crystal with no defects, and real ones usually fail far below it.", "method": "r²SCAN, PBEsol and RPBE each relaxed the crystal and followed its own path, in VASP 6.6.1 (a patched build), in a cell of 2 atoms with 5,488 k-points and Methfessel–Paxton smearing of 0.2 eV. All values are from plane waves to 600 eV and the PAW datasets Rh_sv_GW and Al. Stresses were corrected for the basis's Pulay stress. An optimiser of ours relaxed whatever the load's symmetry leaves free, until what was left should change the stress by about 1% or 0.02 GPa, though a point, even the peak, can be some 6% high where the crystal is about to give way. The highest point was then nudged, within that symmetry, and relaxed again more tightly. A fall of under 2% or 0.12 GPa isn't counted as a peak. The peak is the highest calculated point, so its strain can be off by half a step, and its stress can be about 2% low. The runs had no spin, and at the highest stress a start from parallel moments found no lower state. r²SCAN's path was tested near its highest stress, and further back if it was unstable there. The test took the phonons by finite displacements (Phonopy), at the 16 wavevectors of a supercell of 32 atoms with 162 k-points, and long waves in every direction from the elastic constants under that stress. It misses instabilities at other wavevectors, and any that has healed by that strain. Wavevectors are in the conventional cell's reciprocal vectors. There is no spin–orbit coupling, zero-point motion or temperature.", "known_errors": "On the cases calculated so far, the main method missed its check against published measurements, most of them taken from abstracts or at second hand: a crystal's lowest limit in shear differed from the stress at an indenter's first pop-in by 38% (1.9 GPa) at the median of 22 crystals, and was the higher in 12, and the order was right in 83% of the pairs whose measurements differ by over 30%. In a sample of cases, a finer k-mesh with less smearing moved most peaks by under 1%, but several metals' by up to 7%. Where a curve pauses, the mesh can also decide whether that pause counts as the first peak, and so change the value severalfold. Single points in a second code, our DFT code, on the same structures gave most peak stresses within 2%, and all over 1 GPa within 6%. A metal's first slope is less certain than its peak. ", "peak_stress_GPa": {"r2SCAN": 13.8, "PBEsol": 13.4, "RPBE": 11.9}, "agreement": "The methods span 1.9 GPa, or 15% of their mean size.", "strain_at_the_peak_percent": {"r2SCAN": 31.5, "PBEsol": 33.1, "RPBE": 31.5}, "how_the_path_ends": {"r2SCAN, PBEsol and RPBE": "The stress passes through a smooth peak."}, "earlier_instability": "In r²SCAN no tested phonon or long wave is clearly unstable at a strain of 28.0%, where the stress is 98% of its highest.", "peak_stress_over_modulus_under_this_load_r2SCAN": 0.118, "unstrained_crystal": {"space_group": "Pm-3m (221)", "conventional_cell_to_which_the_indices_refer": {"r2SCAN": {"a_ang": 2.976}, "PBEsol": {"a_ang": 2.973}, "RPBE": {"a_ang": 3.019}}, "modulus_under_this_load_from_the_elastic_constants_r2SCAN_GPa": 117, "the_same_from_a_parabola_through_the_path's_first_three_points_r2SCAN_GPa": 125, "structure_r2SCAN": {"cell_ang": [[-1.718, 2.105, 1.215], [-1.718, -2.105, 1.215], [1.718, 0.0, 2.43]], "atoms_ang": ["Rh 0.000 0.000 0.000", "Al -0.859 0.000 2.430"]}}, "path_r2SCAN": {"columns": ["strain_percent", "stress_GPa", "energy_meV_per_atom", "volume_change_percent", "strain_along_z_percent", "the_Rh–Rh_bond_that_stretches_most_ang"], "rows": ["0.0 | 0.0 | 0.0 | 0.0 | 0.0 | 2.976", "1.4 | 1.59 | 0.9 | 0.0 | 0.0 | 2.997", "3.5 | 3.34 | 5.3 | 0.1 | 0.3 | 3.033", "7.0 | 4.87 | 17.2 | 0.3 | 1.1 | 3.1", "10.5 | 6.62 | 33.4 | 0.6 | 1.9 | 3.167", "14.0 | 8.38 | 54.8 | 0.9 | 2.5 | 3.232", "17.5 | 9.98 | 80.9 | 1.2 | 3.1 | 3.297", "21.0 | 11.4 | 111.3 | 1.6 | 3.7 | 3.361", "24.5 | 12.5 | 145.6 | 2.0 | 4.1 | 3.423", "28.0 | 13.4 | 183.0 | 2.4 | 4.4 | 3.483", "31.5 | 13.8 | 223.0 | 2.8 | 4.5 | 3.539", "35.0 | 13.6 | 263.6 | 3.2 | 4.4 | 3.592", "38.5 | 13.4 | 303.8 | 3.6 | 4.3 | 3.645"]}, "tests_of_stability_r2SCAN": {"columns": ["strain_percent", "lowest_phonon", "stiffness_of_the_softest_long_wave_GPa"], "rows": ["28.0 | 0.98 THz at q = (0, 0.5, 0.5) | 26.3"]}, "path_PBEsol_strain_percent_and_stress_GPa": "0.0 0.0; 1.4 1.4; 3.5 2.86; 7.0 4.22; 10.5 5.95; 14.0 7.62; 17.5 9.2; 21.0 10.6; 24.5 11.8; 28.0 12.8; 31.5 13.3; 33.1 13.4; 35.0 13.3; 38.5 13.1; 42.0 12.8", "path_RPBE_strain_percent_and_stress_GPa": "0.0 0.0; 1.4 1.15; 3.5 2.37; 7.0 3.67; 10.5 5.29; 14.0 6.78; 17.5 8.22; 21.0 9.52; 24.5 10.6; 28.0 11.5; 31.5 11.9; 35.0 11.9; 38.5 11.8; 42.0 11.5", "at_the_highest_stress_r2SCAN": {"space_group": "C2/m (12)", "stresses_xx_yy_zz_yz_xz_xy_GPa_tension_positive": [0.0, 0.0, 0.0, 0.0, 13.8, 0.0], "bonds_in_the_cell_with_their_lengths_unstrained_and_here_ang": ["1 Rh–Rh: 2.98 to 3.54", "1 Al–Al: 2.98 to 3.54", "4 Rh–Al: 2.58 to 2.74", "2 Rh–Al: 2.58 to 2.55", "2 Rh–Al: 2.58 to 2.54", "2 Rh–Rh: 2.98 to 2.78", "2 Al–Al: 2.98 to 2.78"], "structure": {"cell_ang": [[-1.316, 2.094, 1.27], [-1.316, -2.094, 1.27], [2.465, 0.0, 2.539]], "atoms_ang": ["Rh 0.000 0.000 0.000", "Al -0.084 0.000 2.539"]}}, "run_times": ["r²SCAN relaxation of the crystal, in VASP (2 atoms): 193 s on 16 vCPUs (AMD EPYC).", "r²SCAN relaxations along the path, in VASP, 2 runs (2 atoms): 1,112 to 1,225 s each on 16 vCPUs (AMD EPYC, Intel Xeon).", "r²SCAN single point at the peak, and a trial of moments, in VASP (2 atoms): 411 s on 16 vCPUs (AMD EPYC).", "r²SCAN phonons and stiffness of the unstrained crystal, in VASP (32 atoms): 1,922 s on 32 vCPUs (AMD EPYC).", "r²SCAN phonons and stiffness of the strained crystal, in VASP (32 atoms): 5,937 s on 32 vCPUs (AMD EPYC).", "PBEsol relaxation of the crystal, in VASP (2 atoms): 26 s on 16 vCPUs (Intel Xeon).", "PBEsol relaxations along the path, in VASP (2 atoms): 998 s on 16 vCPUs (AMD EPYC).", "RPBE relaxation of the crystal, in VASP (2 atoms): 26 s on 16 vCPUs (AMD EPYC).", "RPBE relaxations along the path, in VASP (2 atoms): 1,021 s on 16 vCPUs (AMD EPYC)."]}